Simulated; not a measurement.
{"formula": "Cs3VO3S", "space_group": "P2_1/m", "property": "band gap", "method": {"name": "HSE06, without phonons or spin–orbit coupling, but for the values that name the coupling", "program": "dft"}, "notes": ["HSE06's band edges were sought on its k-mesh, at points where the ground state's bands lie at or near their edges, and where its own levels pointed to a narrower gap. So a place that symmetry doesn't fix is usually taken from those bands, and is only rough.", "Coordinates of k are in the reciprocal axes of the conventional cell."], "values": {"band_gap_eV": 4.34, "gap_type": "indirect, but nearly direct", "valence_top_at": "Γ", "conduction_bottom_at": "near k = (0.5, 0.48, −0.03)", "least_direct_gap_eV": 4.35, "least_direct_gap_at": "Γ", "band_gap_with_spin_orbit_eV": 4.33}, "structure": {"cell": {"a": 6.852, "b": 6.252, "c": 9.557, "beta": 99.63}, "sites": [["Cs", "2e", 0.1747, 0.25, 0.029], ["Cs", "2e", 0.2385, 0.25, 0.5119], ["Cs", "2e", 0.6981, 0.25, 0.2336], ["V", "2e", 0.8071, 0.25, 0.7084], ["O", "2e", 0.6916, 0.25, 0.5378], ["O", "4f", 0.0495, 0.5294, 0.2587], ["S", "2e", 0.5844, 0.25, 0.8551]], "relaxed_in": "r²SCAN+rVV10", "starting_structure": "a guess, made by putting other elements into another crystal's structure, and relaxing or resizing it with learned potentials"}, "ground_state": {"method": "r²SCAN+rVV10", "program": "dft", "energy_above_hull_meV_per_atom": 0, "band_gap_eV": 3.44, "magnetic_order": "none"}, "notes_on_the_results": {"notes": ["The gap with spin–orbit coupling is HSE06's, less the 0.01 eV that the coupling takes from the gap in r²SCAN on this structure."], "on_the_method": {"known_error": "In our tests on 35 oxides of early transition metals to which it gave over 4 eV, HSE06's gap was always wider than the measured one, mostly an edge of absorption, by 1.0 eV on average."}}, "run_times": {"this_property": ["HSE06 single point with band energies (16 atoms, 18 k-points, bands at 8 k-points): 20 s on 16 vCPUs (AMD EPYC).", "r²SCAN single point (16 atoms, 24 k-points): 12 s on 4 vCPUs (AMD EPYC).", "r²SCAN single point (16 atoms, 96 k-points): 10 s on 16 vCPUs (AMD EPYC).", "r²SCAN single point with band energies, 2 runs (16 atoms, 24 k-points): 9 s (bands at 31 k-points) and 12 s (bands at 72 k-points) on 16 vCPUs (AMD EPYC).", "r²SCAN single point with band energies (16 atoms, 24 k-points, bands at 9 k-points): 16 s on 4 vCPUs (AMD EPYC).", "r²SCAN+SOC single point with band energies (16 atoms, 24 k-points, with a search for the band edges over many further k-points): 22 s on 16 vCPUs (AMD EPYC).", "Together these used 21 vCPU-minutes.", "Of these, the runs added for a study of the band edges with spin–orbit coupling (methods run: r²SCAN, r²SCAN+SOC) used 16 vCPU-minutes.", "A calculation may also rest on runs that weren't added for it."]}}